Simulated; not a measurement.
{"title": "Diffusion of Cr through ZrSi₂, as an interstitial", "series": ["Cr in silicides, between the sites", "Guests in ZrSi₂, between the sites"], "method": "Plane-wave PAW DFT in our DFT code, in a neutral periodic cell of the ideal crystal, of fixed size, at 0 K, with no zero-point energy or spin–orbit coupling. The learned potentials PET-MAD-S 1.6 and PET-OMat-S 1.0 proposed starting structures, and give none of the values. r²SCAN relaxed them with quicker settings: a 2×2×2 k-mesh, a smearing of 0.2 eV, coarser grids, larger cores for a host's late metals, and plane waves that fade out around 390 eV. r²SCAN's energies are single points at those structures, on a 5×5×5 mesh (interpolated from a coarser one) with that cutoff at 510 eV and a search for lower electronic and magnetic states, and are extrapolated from a smearing of 0.1 eV to none. PBEsol, RPBE and optB86b-vdW gave single points on the coarse mesh, with spin only where r²SCAN has moments and with those structures stretched to each one's own lattice, and take r²SCAN's correction for the mesh.", "search": "As the barrier was high, each potential led a search of its own. In the one that is kept, the potential found 12 forms and tried 107 paths between them. Over both, r²SCAN made 43 relaxations, screened the saddles that could matter by single points, and made 37 climbing-image elastic bands, from bent starts. No saddle's vibrations were calculated. The search lets the guest push out a host atom that stays near, but adds no other defect to the ideal crystal. This is diffusion through the perfect lattice, while in a real film grain boundaries are often much faster.", "definitions": "The migration barrier is the highest saddle of the lowest path found on which the guest can travel without end, over the defect's lowest form. The highest saddle over the guest's own element is the solution energy plus the barrier. The guest comes from body-centred cubic Cr, begun antiferromagnetic, whose atoms' moments, in μB, are 2.5 in r²SCAN, 0.0 in PBEsol, 1.4 in RPBE and 0.8 in optB86b-vdW. A relaxation volume is by how much the defect would swell the crystal at a fixed shape (which the bulk modulus also assumes), and directions are on the conventional cell's three axes.", "known_errors": "Interstitials' barriers in compounds haven't been checked against measurements. In tests, a final mesh 1.6 times as dense moved 9 barriers by 0.01 eV on average (0.4% of their size, and 0.03 eV at most), and 21 vacancies' formation energies by 0.03 eV on average (1.4% of their size, and 0.13 eV at most). Cells of twice the size moved 14 barriers by 0.09 eV on average (3.0% of their size, and 0.39 eV at most), and 12 vacancies' formation energies by 0.07 eV on average (2.3% of their size, and 0.29 eV at most). VASP in our DFT code's place moved 7 barriers by 0.01 eV on average (0.3% of their size, and 0.02 eV at most), and 4 vacancies' formation energies by 0.01 eV on average (0.3% of their size, and 0.02 eV at most). The search can miss a lower path or form. Of 53 routes that a test searched again, twice as hard and with other potentials, 4 ended with a saddle or a resting form over 0.1 eV lower, and 2 with one that much higher, by up to 23% of the barrier. ", "host": {"name": "ZrSi₂", "structure": "ZrSi₂ type (C49)", "space_group": "Cmcm (63)", "r²SCAN lattice constants, Å": [3.688, 14.868, 3.666], "r²SCAN bulk modulus, GPa": 133, "supercell": "120 sites, at least 13.93 Å from their images", "formation energy, eV per atom": {"r²SCAN": -0.66, "PBEsol": -0.76, "RPBE": -0.63, "optB86b-vdW": -0.67}, "r²SCAN mean Bader charges, e": {"Zr": 1.44, "Si": -0.72}, "r²SCAN chemical potentials, in eV from the pure elements'": {"Zr-rich (where Si vacancies cost nothing)": {"Zr": -0.4, "Si": -0.79}, "Si-rich": {"Zr": -1.99, "Si": 0.0}}}, "values": {"migration barrier, eV": {"r²SCAN": 3.3, "PBEsol": 3.68, "RPBE": 3.4, "optB86b-vdW": 3.65}, "solution energy, eV": {"r²SCAN": 0.57, "PBEsol": 0.44, "RPBE": 0.41, "optB86b-vdW": 0.45}, "highest saddle over the guest's own element, eV": {"r²SCAN": 3.87, "PBEsol": 4.12, "RPBE": 3.81, "optB86b-vdW": 4.1}, "directions": "That barrier is for travel within the (0 1 0) plane or any equivalent.", "migration barrier in all three dimensions (an upper bound), eV": {"r²SCAN": 5.81, "PBEsol": 5.82, "RPBE": 5.6, "optB86b-vdW": 5.59}, "agreement": "r²SCAN, PBEsol, RPBE and optB86b-vdW put the migration barrier from 3.30 to 3.68 eV, a spread of 12% of r²SCAN's value."}, "rates": {"about": "Each is log₁₀ of a rate in s⁻¹, as ν exp(−E/kT) with that functional's energy. ν is 7.1 THz, the frequency in a sine-shaped well of the limiting hop's r²SCAN height, length and mass. That leaves out the entropy and the number of equivalent hops, which can add two or more decades, and an error of 0.1 eV is 0.75 decades at 400 °C.", "one interstitial's passages over the highest saddle": {"100 °C": {"r²SCAN": -31.7, "PBEsol": -36.8, "RPBE": -33.1, "optB86b-vdW": -36.5}, "400 °C": {"r²SCAN": -11.9, "PBEsol": -14.7, "RPBE": -12.6, "optB86b-vdW": -14.5}, "800 °C": {"r²SCAN": -2.6, "PBEsol": -4.4, "RPBE": -3.1, "optB86b-vdW": -4.3}}}, "the lowest form, in r²SCAN": {"form": "The guest lies off the sites, 1.99 Å from the nearest.", "guest's nearest atoms' distances, Å": {"Si": [2.24, 2.24, 2.24, 2.24, 2.28], "Zr": [2.87]}, "guest's Bader charge, e": -0.13, "guest's Bader volume, Å³": 11.5, "guest's moment, μB": 0.0, "relaxation volume, Å³": 13.8, "atoms around the guest (x y z from it, Å)": "Si 0.00 -0.83 -2.08; Si 0.00 -0.83 2.08; Si -2.08 -0.84 0.00; Si 2.08 -0.84 0.00; Si 0.00 2.28 0.00; Zr 0.00 -2.87 0.00; Zr -1.85 1.35 1.86; Zr 1.85 1.35 -1.86; Zr 1.85 1.35 1.86; Zr -1.85 1.35 -1.86"}, "the highest saddle, in r²SCAN": {"on a hop in which": "an atom of Si moves 2.07 Å and the guest moves 1.95 Å", "guest's nearest atoms' distances, Å": {"Si": [2.33, 2.36, 2.45, 2.58, 2.93], "Zr": [2.71, 2.75, 2.9]}, "guest's Bader charge, e": 0.31, "guest's Bader volume, Å³": 12.8, "guest's moment, μB": 2.9, "relaxation volume, Å³": 17.3, "atoms around the guest (x y z from it, Å)": "Si 1.09 0.56 -1.98; Si -0.83 1.33 1.76; Si 1.34 0.49 1.99; Si 0.94 -2.40 0.07; Zr -0.83 -1.73 -1.91; Zr -0.85 -1.64 2.05; Zr 1.06 2.69 0.09; Si 2.88 0.50 0.03; Si -2.55 0.45 -1.72"}, "path": {"about": "Energies here are r²SCAN's with the quicker settings, over form A, which is the lowest with the final ones. These hops can be repeated without end, and each round advances the guest by 3.69 Å along [1 0 0] on average.", "forms": {"A": {"energy, eV": 0.0, "form": "The guest lies off the sites, 1.99 Å from the nearest."}, "B": {"energy, eV": 2.82, "form": "The guest is on a site of Si, 0.24 Å from its centre. An atom of Si (2.3 Å from the guest) lies off the sites, 2.29 Å from an atom of Si."}}, "hops": [{"from": "A", "to": "B", "in which": "an atom of Si moves 2.07 Å and the guest moves 1.95 Å", "top, eV": 3.31}, {"from": "B", "to": "A", "in which": "an atom of Si moves 2.07 Å and the guest moves 1.95 Å", "top, eV": 3.31}]}, "run_times": ["r²SCAN relaxation of the perfect supercell, in our DFT code (120 atoms): 83 s on 16 vCPUs (AMD EPYC).", "r²SCAN single points at the full cutoff, on the fine mesh with a search for lower electronic states, and on the coarse mesh, in our DFT code, 6 runs (120 to 121 atoms): 32 to 57 s each on one H100.", "single points in PBEsol, RPBE, optB86b-vdW, in our DFT code, 2 runs (120 to 121 atoms): 12 to 93 s each on one H100.", "relaxations of a reference crystal or molecule in each functional, in our DFT code, 8 runs (2 to 8 atoms): 6 to 105 s each on 8 vCPUs (AMD EPYC, AMD EPYC 9755).", "a search for forms and paths with the learned potential PET-MAD-S 1.6, which only proposes structures (121 atoms): 3,005 s on 8 vCPUs (AMD EPYC).", "a stretch of the search for the lowest path, which is many r²SCAN relaxations and elastic bands, in our DFT code, 2 runs (121 atoms): 862 to 1,982 s each on one H100.", "a search for forms and paths with the learned potential PET-OMat-S 1.0, which only proposes structures (121 atoms): 864 s on 8 vCPUs (Intel Xeon)."]}